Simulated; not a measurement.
{"series": "Selective deposition: Ta(NMe₂)₅ [pentakis(dimethylamido)tantalum] on a layer of each inhibitor on bare W(110)", "what_changes": "the inhibitor", "about": "These values are gathered from the members' own records, and the series may have further members that aren't given here. A pair of members is compared in the methods that have both. The methods disagree on it if two put it in opposite orders, each by more than any stated margin, and it's otherwise too close to tell if one is within that margin. Signs are counted likewise. A percentage is null where the mean size is within the margin. Agreement between methods doesn't show that they're right.", "quantities": [{"quantity": "the whole precursor's adsorption energy on the full layer, in eV", "methods_and_checks": ["Plane-wave PAW DFT on slabs in the DFT code. Learned potentials proposed the structures, r²SCAN+rVV10 converged them, and any other method is a single point on those. Energies have no zero-point terms. Each member has the fastest of its searched reactions, by transition-state theory at 250 °C and 10 Pa, so the sort can change along the series. A product can fall back until its by-product leaves, or until a further step uses it up, which is assumed to take a second. An H atom that splits off an arriving molecule on a metal is assumed not to return. The layer is one packing in a small periodic cell, on an ideal slab, and a missing molecule repeats in every cell. A real layer has a range of gaps, and boundaries and dirt, and can spread aside to make room. A co-reactant can also change it, as by hydrolysing a silane's remaining ligands. So these numbers don't say whether a real film grows. No barrier in a layer has been checked against a measurement. Forty cases on layers were searched again, from another seed and with twice the effort. In r²SCAN+rVV10, 76 bound states moved by 0.06 eV on average (5% of the binding), and three were lower by 0.2 to 0.9 eV. 126 reactions' tops moved by 0.15 eV (13% of their mean distance from the gas's level): 12 were lower by 0.2 to 1.3 eV, and 14 higher by 0.2 to 1.0. So the fastest rate at 250 °C moved over a hundredfold on 17 of 75 faces. Both searches share their potentials and their rules for sites, and can miss the same path. These are calculated steps on ideal slabs, and no forecast of whether or where a film grows, even where the methods agree. A rule that we built on such steps called 22 of 50 published cases of selective deposition rightly (44%), where always saying “no selectivity” gets 25."], "members": [{"member": "Hacac [acetylacetone (enol)]", "r²SCAN+rVV10": -0.83, "rev-vdW-DF2": -0.66, "optB88-vdW": -0.99}, {"member": "SiMe₂(NMe₂)₂ [bis(dimethylamino)dimethylsilane]", "r²SCAN+rVV10": -0.74, "rev-vdW-DF2": -0.61, "optB88-vdW": -0.91}, {"member": "SiMe₃(NMe₂) [(dimethylamino)trimethylsilane]", "r²SCAN+rVV10": -0.63, "rev-vdW-DF2": -0.54, "optB88-vdW": -0.85}, {"member": "aniline", "r²SCAN+rVV10": -1.03, "rev-vdW-DF2": -0.89, "optB88-vdW": -1.22}]}, {"quantity": "the energy of the fastest reaction's top on the full layer, from the reactants, in eV"}, {"quantity": "the whole precursor's adsorption energy on the layer with one molecule missing, in eV", "methods_and_checks": ["Plane-wave PAW DFT on slabs in the DFT code. Learned potentials proposed the structures, r²SCAN+rVV10 converged them, and any other method is a single point on those. Energies have no zero-point terms. Each member has the fastest of its searched reactions, by transition-state theory at 250 °C and 10 Pa, so the sort can change along the series. A product can fall back until its by-product leaves, or until a further step uses it up, which is assumed to take a second. An H atom that splits off an arriving molecule on a metal is assumed not to return. The layer is one packing in a small periodic cell, on an ideal slab, and a missing molecule repeats in every cell. A real layer has a range of gaps, and boundaries and dirt, and can spread aside to make room. A co-reactant can also change it, as by hydrolysing a silane's remaining ligands. So these numbers don't say whether a real film grows. No barrier in a layer has been checked against a measurement. Forty cases on layers were searched again, from another seed and with twice the effort. In r²SCAN+rVV10, 76 bound states moved by 0.06 eV on average (5% of the binding), and three were lower by 0.2 to 0.9 eV. 126 reactions' tops moved by 0.15 eV (13% of their mean distance from the gas's level): 12 were lower by 0.2 to 1.3 eV, and 14 higher by 0.2 to 1.0. So the fastest rate at 250 °C moved over a hundredfold on 17 of 75 faces. Both searches share their potentials and their rules for sites, and can miss the same path. These are calculated steps on ideal slabs, and no forecast of whether or where a film grows, even where the methods agree. A rule that we built on such steps called 22 of 50 published cases of selective deposition rightly (44%), where always saying “no selectivity” gets 25."], "members": [{"member": "Hacac [acetylacetone (enol)]", "r²SCAN+rVV10": -1.11, "rev-vdW-DF2": -0.9, "optB88-vdW": -1.19}, {"member": "SiMe₂(NMe₂)₂ [bis(dimethylamino)dimethylsilane]", "r²SCAN+rVV10": -1.23, "rev-vdW-DF2": -1.04, "optB88-vdW": -1.34}, {"member": "SiMe₃(NMe₂) [(dimethylamino)trimethylsilane]", "r²SCAN+rVV10": -1.33, "rev-vdW-DF2": -1.14, "optB88-vdW": -1.49}, {"member": "aniline", "r²SCAN+rVV10": -1.13, "rev-vdW-DF2": -0.94, "optB88-vdW": -1.24}]}, {"quantity": "the energy of the fastest reaction's top on the layer with one molecule missing, from the reactants, in eV"}]}